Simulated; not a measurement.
{"material": "Fm-3m YSb(100) on F-43m InP(110)", "family": "metals on semiconductors and insulators", "design": {"substrate": "InP", "film": "YSb", "fit": 1}, "method": "One abrupt interface between two stoichiometric slabs in vacuum, at 0 K, with the film strained to the substrate. Indices are on the axes of each space group's standard setting. Each crystal was relaxed beforehand in r²SCAN+rVV10 in VASP. The learned potential PET-MAD ranked its faces and endings, and with D3 chose the arrangement, and but for magnetic metals and some other magnets set the film's thinning and inner displacements and each slab's far face, which DFT holds as they are. r²SCAN+rVV10 in our DFT code (PAW, 480 eV, dipole correction) relaxed up to 6 Å on each side of the interface, and the same atoms of each slab alone, for up to three pairs of endings. The values are those of the pair with the highest work of separation less the cost of its two cuts, which is the potential's less what the bare slabs gain in DFT. Band edges are those of the unstrained bulk crystals in HSE06, plus any spin–orbit shift from r²SCAN in VASP, lined up by the atoms' potentials in each slab's middle, and followed to the interface along any field there.", "check_against_measurements": {"summary": "The barriers were compared with published measurements on 249 pairs, whatever face was measured and with a pair's two barriers related by its measured gap, and were 0.45 eV off for electrons and 0.53 for holes (root mean square), with the largest misses on wide gaps. Their differences between two substrates under one metal beat predicting none, though for electrons only narrowly without the gaps of over 5 eV, but those between two metals on one substrate didn't: they were 0.44 eV off against 0.38, though 70% of those measured at 0.2 eV or more had the right sign. The works were compared with those of 62 pairs, mostly from liquid drops on ceramics or glass and then raised by 28% (the median by which the solid metals' calculated surface energies exceed their liquids' measured surface tensions), and were 0.76 J/m² too high on average, most of all on nitrides, SiC and diamond, and their differences were worse than predicting none (1.04 against 0.54 J/m²). The dipole is unchecked. Where two metals' barriers were calculated to differ by 0.65 eV or more, the measured difference was typically a third of that, so a ranking of metals is the calculation's, and may not hold in real contacts. The 25 electron barriers that were calculated at 0.6 eV or less, with 1.5 eV or more for holes, were 0.5 eV too low on average. About a fifth of the library was added after this comparison: most of its magnets, ordered alloys and semimetals, every crystal of over 24 atoms, and those with Pr, Nd or a noble gas. Eleven electron barriers with those metals, seven of them Cr's, were then 0.77 eV off, or 0.43 without Cr on BN, which was 2.2 eV too low. Three more were stopped unfinished.", "properties": {"electron barrier": {"bar": "missed, with an error in a change of substrate of 0.63 eV, against a bar of 0.40 and 1.31 for predicting no change", "least_change_taken_as_resolved": "0.65 eV"}, "hole barrier": {"bar": "missed, with an error in a change of substrate of 0.80 eV, against a bar of 0.40 and 1.71 for predicting no change", "least_change_taken_as_resolved": "0.8 eV"}}, "failed": {"a barrier's change between two metals on one substrate": "an error of 0.44 eV, against a bar of 0.40 and 0.38 for predicting no change", "work of separation": "an error in a change of 1.04 J/m², against a bar of 0.45 and 0.54 for predicting no change"}}, "known_limit": "Against measurements of liquid metals on crystals with a gap, this method's works of separation did worse than predicting no change. They are those of ideal, clean faces, and can be many times the measured ones, above all on diamond, SiC and nitrides. Our DFT code often warns that a k-mesh, which is shifted off Γ, lacks the crystal's symmetry. For 107 bulk crystals with that warning, the HSE06 gaps were within 0.1 eV of VASP's. Its effect on the slabs is untested.", "warnings": ["Nothing tests how far the two crystals would react in time, or whether this interface could be grown. Other faces, endings or oxygen contents can give very different values."], "caution": "Some of these results are doubtful; see the notes after them.", "substrate": {"formula": "InP", "space_group": "F-43m", "lattice_lengths_A": [5.886, 5.886, 5.886], "face": "(110)", "cells_in_the_ending": 1, "outer_planes_before_relaxing": "InP, InP at 2.1 Å", "on_the_relaxed_bare_face": "each element's outermost atom lies at a depth of 0.0 Å for P and 0.7 Å for In", "hse06_gap_eV": 1.38, "r2scan_rvv10_gap_without_spin_orbit_coupling_eV": 1.06, "spin_orbit_coupling_included": true, "bare_ionisation_energy_eV": 5.61, "bare_electron_affinity_eV": 4.23}, "film": {"formula": "YSb", "space_group": "Fm-3m", "lattice_lengths_A": [6.192, 6.192, 6.192], "face": "(100)", "cells_in_the_ending": 1, "outer_planes_before_relaxing": "YSb, YSb at 3.1 Å", "on_the_relaxed_bare_face": "each element's outermost atom lies at a depth of 0.0 Å for Sb and 0.3 Å for Y", "note": "The lattice lengths are the unstrained crystal's, and the bare levels the strained film's.", "bare_work_function_eV": 4.11}, "fit": "4 cells of YSb(100) on 3 of InP(110), with [001] along [001], in 73.5 Å² and 98 atoms; the film is strained by +0.8% and −5.0% in the plane and +0.6% along its normal", "values": {"electron_barrier_eV": 0.45, "hole_barrier_eV": 0.94, "work_of_separation_J_per_m2": 0.6, "shortest_distance_across_A": 2.55, "interface_dipole_eV": -0.57}, "standard_errors": {}, "definitions": {"electron_barrier_eV": "The substrate's conduction edge less the Fermi level.", "hole_barrier_eV": "The Fermi level less the substrate's valence edge.", "work_of_separation_J_per_m2": "The energy to part the interface into two relaxed slabs, with the film still strained.", "shortest_distance_across_A": "The shortest distance between an atom of the substrate and one of the film.", "interface_dipole_eV": "How far joining raises the film's levels against the substrate's, from where a common vacuum level puts them."}, "search": ["the learned potential PET-MAD, with D3's dispersion, relaxed 32 placings, and has a work of separation of 0.66 J/m² for this one", "InP ends, before relaxing and in one cell of its face, in InP, InP at 2.1 Å", "YSb ends, before relaxing and in one cell of its face, in YSb, YSb at 3.1 Å"], "other_endings": [], "bonding": "shortest distance across 2.55 Å (Sb–P, the film's atom first); contacts within 1.17 times their covalent radii and 0.7 Å of both atoms' shortest: Sb–P 1.4 per nm² at 2.55 Å, Y–P 4.1 per nm² at 2.83–3.05 Å, Sb–In 2.7 per nm² at 3.00 Å, Y–In 1.4 per nm² at 3.04 Å", "structure": {"cell_A": [[0.0, 5.886, 0.0], [-12.486, 0.0, 0.0], [0.0, 0.0, 48.0]], "symbols": "In P In P In P In P In P In P In P In P In P In P In P In P In P In P In P In P In P In P In P In P In P In P In P In P In P In P In P In P In P In P In P In P In P Y Sb Y Sb Y Sb Y Sb Y Sb Y Sb Y Sb Y Sb Y Sb Y Sb Y Sb Y Sb Y Sb Y Sb Y Sb Y Sb", "substrate_atoms": 66, "positions_from_the_learned_potential_A": [[-8.33, 5.47, 8.05], [-6.24, 4.23, 7.39], [-6.24, 2.93, 9.61], [-8.32, 1.47, 9.71], [-8.32, 5.87, 11.8], [-6.24, 4.38, 11.74], [-6.24, 2.94, 13.85], [-8.32, 1.47, 13.85], [-8.32, 0.0, 15.93], [-6.24, 4.41, 15.93], [-6.24, 2.94, 18.01], [-8.32, 1.47, 18.01], [-8.32, 0.0, 20.09], [-6.24, 4.41, 20.09], [-6.24, 2.94, 22.17], [-8.32, 1.47, 22.17], [-8.32, 5.86, 24.2], [-6.23, 4.41, 24.24], [-6.29, 2.9, 26.28], [-8.33, 1.38, 26.29], [-8.34, 5.75, 28.39], [-6.24, 4.17, 28.43], [-4.16, 5.47, 8.05], [-2.08, 4.23, 7.39], [-2.08, 2.93, 9.61], [-4.16, 1.47, 9.71], [-4.16, 5.87, 11.8], [-2.08, 4.38, 11.74], [-2.08, 2.94, 13.85], [-4.16, 1.47, 13.85], [-4.16, 0.0, 15.93], [-2.08, 4.41, 15.93], [-2.08, 2.94, 18.01], [-4.16, 1.47, 18.01], [-4.16, 0.0, 20.09], [-2.08, 4.41, 20.09], [-2.08, 2.94, 22.17], [-4.16, 1.47, 22.17], [-4.15, 0.01, 24.25], [-2.08, 4.4, 24.3], [-2.08, 3.02, 26.45], [-4.14, 1.53, 26.34], [-4.43, 5.87, 28.29], [-2.08, 4.72, 28.55], [-0.0, 5.47, 8.05], [-10.41, 4.23, 7.39], [-10.4, 2.93, 9.61], [-12.48, 1.47, 9.71], [-12.48, 5.87, 11.8], [-10.4, 4.38, 11.74], [-10.41, 2.94, 13.85], [0.0, 1.47, 13.85], [0.0, 0.0, 15.93], [-10.41, 4.41, 15.93], [-10.41, 2.94, 18.01], [0.0, 1.47, 18.01], [0.0, 0.0, 20.09], [-10.41, 4.41, 20.09], [-10.41, 2.94, 22.17], [0.0, 1.47, 22.17], [-0.02, 0.01, 24.25], [-10.42, 4.42, 24.24], [-10.36, 2.9, 26.27], [-0.02, 1.52, 26.33], [-12.22, 5.87, 28.29], [-10.42, 4.16, 28.43], [-8.33, 3.65, 40.32], [-8.33, 0.71, 40.61], [-8.33, 0.71, 37.41], [-8.33, 3.66, 37.32], [-8.32, 3.65, 34.31], [-8.33, 0.71, 34.39], [-8.32, 0.7, 31.42], [-8.32, 3.63, 31.32], [-2.09, 3.65, 40.32], [-2.08, 0.71, 40.61], [-2.08, 0.71, 37.41], [-2.08, 3.66, 37.32], [-2.08, 3.69, 34.28], [-2.08, 0.75, 34.24], [-2.08, 0.56, 31.21], [-2.08, 3.49, 30.82], [-11.45, 0.71, 40.32], [-11.45, 3.66, 40.61], [-11.45, 3.65, 37.41], [-11.45, 0.71, 37.32], [-11.46, 0.7, 34.24], [-11.47, 3.65, 34.26], [-11.31, 3.66, 31.11], [-11.47, 0.74, 31.06], [-5.21, 0.71, 40.32], [-5.21, 3.66, 40.61], [-5.2, 3.65, 37.41], [-5.21, 0.71, 37.32], [-5.18, 0.71, 34.24], [-5.17, 3.65, 34.26], [-5.34, 3.66, 31.1], [-5.17, 0.74, 31.07]], "relaxed_positions_A": [[-8.33, 5.47, 8.05], [-6.24, 4.23, 7.39], [-6.24, 2.93, 9.61], [-8.32, 1.47, 9.71], [-8.32, 5.87, 11.8], [-6.24, 4.38, 11.74], [-6.24, 2.94, 13.85], [-8.32, 1.47, 13.85], [-8.32, 0.0, 15.93], [-6.24, 4.41, 15.93], [-6.24, 2.94, 18.01], [-8.32, 1.47, 18.01], [-8.32, 0.0, 20.09], [-6.24, 4.41, 20.09], [-6.24, 2.94, 22.17], [-8.32, 1.47, 22.17], [-8.32, 5.86, 24.22], [-6.23, 4.41, 24.24], [-6.31, 2.9, 26.28], [-8.33, 1.35, 26.31], [-8.33, 5.85, 28.53], [-6.26, 4.17, 28.43], [-4.16, 5.47, 8.05], [-2.08, 4.23, 7.39], [-2.08, 2.93, 9.61], [-4.16, 1.47, 9.71], [-4.16, 5.87, 11.8], [-2.08, 4.38, 11.74], [-2.08, 2.94, 13.85], [-4.16, 1.47, 13.85], [-4.16, 0.0, 15.93], [-2.08, 4.41, 15.93], [-2.08, 2.94, 18.01], [-4.16, 1.47, 18.01], [-4.16, 0.0, 20.09], [-2.08, 4.41, 20.09], [-2.08, 2.94, 22.17], [-4.16, 1.47, 22.17], [-4.15, 0.01, 24.26], [-2.08, 4.41, 24.3], [-2.08, 3.04, 26.45], [-4.14, 1.54, 26.34], [-4.46, 5.87, 28.28], [-2.08, 4.75, 28.56], [-0.0, 5.47, 8.05], [-10.41, 4.23, 7.39], [-10.4, 2.93, 9.61], [-12.48, 1.47, 9.71], [-12.48, 5.87, 11.8], [-10.4, 4.38, 11.74], [-10.41, 2.94, 13.85], [0.0, 1.47, 13.85], [0.0, 0.0, 15.93], [-10.41, 4.41, 15.93], [-10.41, 2.94, 18.01], [0.0, 1.47, 18.01], [0.0, 0.0, 20.09], [-10.41, 4.41, 20.09], [-10.41, 2.94, 22.17], [0.0, 1.47, 22.17], [-0.01, 0.01, 24.26], [-10.42, 4.41, 24.24], [-10.34, 2.89, 26.28], [-0.02, 1.54, 26.34], [-12.19, 5.87, 28.28], [-10.4, 4.16, 28.43], [-8.33, 3.66, 40.36], [-8.33, 0.72, 40.66], [-8.32, 0.72, 37.46], [-8.33, 3.66, 37.36], [-8.32, 3.67, 34.34], [-8.32, 0.72, 34.43], [-8.32, 0.76, 31.47], [-8.32, 3.67, 31.34], [-2.09, 3.66, 40.36], [-2.08, 0.72, 40.66], [-2.08, 0.72, 37.46], [-2.08, 3.66, 37.36], [-2.08, 3.68, 34.3], [-2.08, 0.73, 34.21], [-2.08, 0.5, 31.14], [-2.08, 3.44, 30.76], [-11.45, 0.72, 40.36], [-11.45, 3.66, 40.66], [-11.45, 3.66, 37.46], [-11.45, 0.72, 37.36], [-11.47, 0.72, 34.26], [-11.48, 3.66, 34.29], [-11.3, 3.64, 31.06], [-11.48, 0.72, 31.1], [-5.21, 0.72, 40.36], [-5.2, 3.66, 40.66], [-5.2, 3.66, 37.46], [-5.2, 0.72, 37.36], [-5.18, 0.72, 34.26], [-5.17, 3.66, 34.29], [-5.35, 3.64, 31.06], [-5.17, 0.72, 31.1]], "largest_force_eV_per_A": 0.05}, "notes_on_the_results": {"warnings": ["YSb has few states at its Fermi level, which its faces, strain or doping can therefore move, and it's calculated without spin–orbit coupling."]}, "run_times": ["structure search with the learned potential PET-MAD and D3 (98 atoms): 195 s on 16 vCPUs (AMD EPYC).", "r²SCAN+rVV10 potentials and edges of a bulk crystal in our DFT code (2 atoms): 13 s on 16 vCPUs (Intel Xeon).", "HSE06 band edges of a bulk crystal in our DFT code (2 atoms): 19 s on 16 vCPUs (Intel Xeon).", "r²SCAN+rVV10 relaxation of a slab in our DFT code, 3 runs (32 to 98 atoms): 47 to 294 s each on 16 vCPUs (AMD EPYC, Intel Xeon).", "r²SCAN+rVV10 single point of a slab in our DFT code, 2 runs (66 to 98 atoms): 77 to 433 s each on 60 vCPUs (AMD EPYC, Intel Xeon).", "r²SCAN+rVV10 single point of a slab in our DFT code (32 atoms): 173 s on 16 vCPUs (Intel Xeon)."]}